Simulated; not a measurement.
{"formula": "Sr2AgF6", "space_group": "Cmce", "property": "Bader charges", "method": {"name": "r²SCAN, with Bader's analysis of the density", "program": "our DFT code", "known_error": "In our tests on over 100 crystals, our DFT code's and VASP's mean charges of an element differed by 0.01 e in the median, and by about 0.3 e at most, in perchlorates, where our DFT code's match a calculation with all the electrons."}, "notes": ["Sites are numbered by element in the order of the structure's list, and are given only where an element's atoms differ by 0.05 e or more.", "A Bader charge is not an oxidation state: in a salt it's usually smaller, and in an alloy it also counts how the atoms share the space.", "Our own script averages the atoms' charges, and gives any maximum of the density on a bond between two like atoms of a non-metal or metalloid to those atoms.", "The remaining notes are on the crystal's structure and ground state.", "r²SCAN can choose the wrong magnetic order, or give one to a crystal that really has none."], "caution": "The crystal's structure or ground state is in some doubt; see the notes after the results.", "structure": {"cell": {"a": 16.994, "b": 5.766, "c": 5.763}, "sites": [["Ag", "4a", 0, 0, 0], ["Sr", "8d", 0.3349, 0, 0], ["F", "8e", 0.25, 0.2439, 0.25], ["F", "16g", 0.0849, 0.1859, 0.8136]], "relaxed_in": "r²SCAN", "starting_structure": "a guess, made by putting other elements into another crystal's structure, and relaxing or resizing it with learned potentials"}, "values": {"mean_charges_e": {"Ag": 1.25, "Sr": 1.73, "F": -0.79}, "charges_of_unlike_sites_e": {"F1": -0.86, "F2": -0.75}, "mean_basin_volumes_Å3": {"Ag": 16.5, "Sr": 16.3, "F": 15.2}}, "ground_state": {"method": "r²SCAN", "program": "our DFT code", "energy_above_hull_meV_per_atom": 3, "magnetic_order": "ferromagnetic", "kind_of_order_is_decided_in_this_method": false}, "notes_on_the_results": {"notes": ["The remaining notes are on the crystal's structure and ground state.", "The magnetic order is undecided, since the lowest states are too close to rank with confidence.", "Without a U, the gap in r²SCAN of a compound with moments on an open d shell can be several times too narrow."]}, "run_times": {"this_property": ["Our DFT code, r²SCAN single point with Bader charges (18 atoms, 160 k-points, spin-polarised): 27 s on 16 vCPUs (AMD EPYC)."]}}